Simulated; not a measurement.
{"material": "P-6m2 TaN(10-10) on Pm-3m SrTiO₃(100)", "family": "metals on semiconductors and insulators", "design": {"substrate": "SrTiO3", "film": "TaN P-6m2", "fit": 1}, "method": "One abrupt interface between two stoichiometric slabs in vacuum, at 0 K, with the film strained to the substrate. Indices are on the axes of each space group's standard setting. Each crystal was relaxed beforehand in r²SCAN+rVV10 in VASP. The learned potential PET-MAD ranked its faces and endings, and with D3 chose the arrangement, and but for magnetic metals and some other magnets set the film's thinning and inner displacements and each slab's far face, which DFT holds as they are. r²SCAN+rVV10 in our DFT code (PAW, 480 eV, dipole correction) relaxed up to 6 Å on each side of the interface, and the same atoms of each slab alone, for up to three pairs of endings. The values are those of the pair with the highest work of separation less the cost of its two cuts, which is the potential's less what the bare slabs gain in DFT. Band edges are those of the unstrained bulk crystals in HSE06, plus any spin–orbit shift from r²SCAN in VASP, lined up by the atoms' potentials in each slab's middle, and followed to the interface along any field there.", "check_against_measurements": {"summary": "The barriers were compared with published measurements on 249 pairs, whatever face was measured and with a pair's two barriers related by its measured gap, and were 0.45 eV off for electrons and 0.53 for holes (root mean square), with the largest misses on wide gaps. Their differences between two substrates under one metal beat predicting none, though for electrons only narrowly without the gaps of over 5 eV, but those between two metals on one substrate didn't: they were 0.44 eV off against 0.38, though 70% of those measured at 0.2 eV or more had the right sign. The works were compared with those of 62 pairs, mostly from liquid drops on ceramics or glass and then raised by 28% (the median by which the solid metals' calculated surface energies exceed their liquids' measured surface tensions), and were 0.76 J/m² too high on average, most of all on nitrides, SiC and diamond, and their differences were worse than predicting none (1.04 against 0.54 J/m²). The dipole is unchecked. Where two metals' barriers were calculated to differ by 0.65 eV or more, the measured difference was typically a third of that, so a ranking of metals is the calculation's, and may not hold in real contacts. The 25 electron barriers that were calculated at 0.6 eV or less, with 1.5 eV or more for holes, were 0.5 eV too low on average. About a fifth of the library was added after this comparison: most of its magnets, ordered alloys and semimetals, every crystal of over 24 atoms, and those with Pr, Nd or a noble gas. Eleven electron barriers with those metals, seven of them Cr's, were then 0.77 eV off, or 0.43 without Cr on BN, which was 2.2 eV too low. Three more were stopped unfinished.", "properties": {"electron barrier": {"bar": "missed, with an error in a change of substrate of 0.63 eV, against a bar of 0.40 and 1.31 for predicting no change", "least_change_taken_as_resolved": "0.65 eV"}, "hole barrier": {"bar": "missed, with an error in a change of substrate of 0.80 eV, against a bar of 0.40 and 1.71 for predicting no change", "least_change_taken_as_resolved": "0.8 eV"}}, "failed": {"a barrier's change between two metals on one substrate": "an error of 0.44 eV, against a bar of 0.40 and 0.38 for predicting no change", "work of separation": "an error in a change of 1.04 J/m², against a bar of 0.45 and 0.54 for predicting no change"}}, "known_limit": "Against measurements of liquid metals on crystals with a gap, this method's works of separation did worse than predicting no change. They are those of ideal, clean faces, and can be many times the measured ones, above all on diamond, SiC and nitrides.", "warnings": ["Nothing tests whether the two crystals would react, or whether this interface could be grown. Other faces, endings or oxygen contents can give very different values."], "caution": "Some of these results are doubtful; see the notes after them.", "substrate": {"formula": "SrTiO3", "space_group": "Pm-3m", "lattice_lengths_A": [3.902, 3.902, 3.902], "face": "(100)", "cells_in_the_ending": 1, "outer_planes_before_relaxing": "TiO₂, SrO at 2.0 Å", "hse06_gap_eV": 3.34, "r2scan_rvv10_gap_without_spin_orbit_coupling_eV": 2.27, "spin_orbit_coupling_included": true, "bare_ionisation_energy_eV": 7.17, "bare_electron_affinity_eV": 3.83}, "film": {"formula": "TaN", "space_group": "P-6m2", "lattice_lengths_A": [2.931, 2.931, 2.881], "face": "(10-10)", "cells_in_the_ending": 1, "outer_planes_before_relaxing": "N, Ta at 0.8 Å, N at 2.5 Å", "note": "The lattice lengths are the unstrained crystal's, and the bare levels the strained film's.", "bare_work_function_eV": 5.46}, "fit": "9 cells of TaN(10-10) on 5 of SrTiO₃(100), with [1-210] along [012], in 76.1 Å² and 215 atoms; the film is strained by +1.0% and −0.8% in the plane and +0.2% along its normal", "values": {"electron_barrier_eV": 0.19, "hole_barrier_eV": 3.15, "work_of_separation_J_per_m2": 0.91, "shortest_distance_across_A": 1.9, "interface_dipole_eV": 1.44}, "standard_errors": {"electron_barrier_eV": 0.2, "hole_barrier_eV": 0.2, "interface_dipole_eV": 0.2}, "definitions": {"electron_barrier_eV": "The substrate's conduction edge less the Fermi level.", "hole_barrier_eV": "The Fermi level less the substrate's valence edge.", "work_of_separation_J_per_m2": "The energy to part the interface into two relaxed slabs, with the film still strained.", "shortest_distance_across_A": "The shortest distance between an atom of the substrate and one of the film.", "interface_dipole_eV": "How far joining raises the film's levels against the substrate's, from where a common vacuum level puts them.", "standard_errors": "Rough allowances for tied endings, a field in a slab, charge in r²SCAN's bands or a semimetal's gap on the k-mesh. They aren't statistical, and leave out the method's own error."}, "search": ["the learned potential PET-MAD, with D3's dispersion, relaxed 32 placings of 2 pairs of endings, and has a work of separation of 1.10 J/m² for this one", "SrTiO₃ ends, before relaxing and in one cell of its face, in TiO₂, SrO at 2.0 Å", "TaN ends, before relaxing and in one cell of its face, in N, Ta at 0.8 Å, N at 2.5 Å"], "other_endings": ["in the same DFT with SrTiO₃ ending in SrO, TiO₂ at 2.0 Å, which ranks 0.29 J/m² behind: electron barrier 2.63 eV, hole barrier 0.71 eV, dipole +1.59 eV and work of separation 0.63 J/m² (its joined cell's furthest atom, of N, moved 0.22 Å; less sure, for charge in r²SCAN's own bands)"], "bonding": "shortest distance across 1.90 Å (Ta–O, the film's atom first); contacts within 1.17 times their covalent radii and 0.7 Å of both atoms' shortest: Ta–O 2.6 per nm² at 1.90 Å, N–Ti 1.3 per nm² at 2.27 Å, Ta–Ti 5.3 per nm² at 3.52–3.60 Å", "structure": {"cell_A": [[3.902, 7.804, 0.0], [-7.804, 3.902, 0.0], [0.0, 0.0, 44.8]], "symbols": "Sr O Ti O O Sr O Ti O O Sr O Ti O O Sr O Ti O O Sr O Ti O O Sr O Ti O O Sr O Ti O O Sr O Ti O O Sr O Ti O O Sr O Ti O O Sr O Ti O O Sr O Ti O O Sr O Ti O O Sr O Ti O O Sr O Ti O O Sr O Ti O O Sr O Ti O O Sr O Ti O O Sr O Ti O O Sr O Ti O O Sr O Ti O O Sr O Ti O O Sr O Ti O O Sr O Ti O O Sr O Ti O O Ta N Ta N Ta N Ta N Ta N Ta N Ta N Ta N Ta N Ta N Ta N Ta N Ta N Ta N Ta N Ta N Ta N Ta N Ta N Ta N Ta N Ta N Ta N Ta N Ta N Ta N Ta N Ta N Ta N Ta N Ta N Ta N Ta N Ta N Ta N Ta N Ta N Ta N Ta N Ta N Ta N Ta N Ta N Ta N Ta N", "substrate_atoms": 125, "positions_from_the_learned_potential_A": [[-3.9, 3.9, 7.12], [-1.95, 5.85, 6.91], [-1.95, 5.85, 8.81], [-3.9, 5.85, 8.86], [-1.95, 3.9, 8.86], [-3.9, 3.9, 10.86], [-1.95, 5.85, 10.82], [-1.95, 5.85, 12.76], [-3.9, 5.85, 12.76], [-1.95, 3.9, 12.76], [-3.9, 3.9, 14.71], [-1.95, 5.85, 14.71], [-1.95, 5.85, 16.66], [-3.9, 5.85, 16.66], [-1.95, 3.9, 16.66], [-3.9, 3.9, 18.61], [-1.95, 5.85, 18.61], [-1.96, 5.85, 20.51], [-3.9, 5.85, 20.57], [-1.94, 3.89, 20.51], [-3.91, 3.93, 22.51], [-1.95, 5.64, 22.52], [-2.01, 6.01, 24.32], [-3.94, 5.88, 24.27], [-2.23, 3.84, 24.82], [-3.9, 7.81, 7.12], [-1.95, 9.75, 6.91], [-1.95, 9.76, 8.81], [-3.9, 9.75, 8.86], [-1.95, 7.8, 8.86], [-3.9, 7.8, 10.86], [-1.95, 9.75, 10.82], [-1.95, 9.76, 12.76], [-3.9, 9.76, 12.76], [-1.95, 7.8, 12.76], [-3.9, 7.8, 14.71], [-1.95, 9.76, 14.71], [-1.95, 9.76, 16.66], [-3.9, 9.76, 16.66], [-1.95, 7.8, 16.66], [-3.9, 7.8, 18.61], [-1.95, 9.76, 18.61], [-1.94, 9.76, 20.51], [-3.88, 9.75, 20.61], [-1.95, 7.79, 20.61], [-3.96, 7.83, 22.45], [-1.73, 9.78, 22.51], [-2.1, 9.84, 24.32], [-3.85, 9.73, 24.17], [-2.02, 7.76, 24.17], [-7.8, 3.9, 7.12], [-5.86, 5.85, 6.91], [-5.85, 5.85, 8.81], [-0.0, 1.95, 8.86], [-5.85, 3.9, 8.86], [-7.8, 3.9, 10.86], [-5.85, 5.85, 10.82], [-5.85, 5.85, 12.76], [0.0, 1.95, 12.76], [-5.85, 3.9, 12.76], [0.0, 0.0, 14.71], [-5.85, 5.85, 14.71], [-5.85, 5.85, 16.66], [0.0, 1.95, 16.66], [-5.85, 3.9, 16.66], [0.0, 0.0, 18.61], [-5.85, 5.85, 18.61], [-5.86, 5.86, 20.52], [-0.01, 1.95, 20.59], [-5.84, 3.9, 20.56], [-7.77, 3.91, 22.46], [-5.89, 5.85, 22.51], [-5.77, 5.92, 24.38], [0.04, 2.05, 24.39], [-5.79, 3.87, 24.35], [0.0, 3.9, 7.12], [1.95, 5.85, 6.91], [1.95, 5.85, 8.81], [-0.0, 5.85, 8.86], [-5.85, 7.8, 8.86], [0.0, 3.9, 10.86], [1.95, 5.85, 10.82], [1.95, 5.85, 12.76], [0.0, 5.85, 12.76], [1.95, 3.9, 12.76], [0.0, 3.9, 14.71], [1.95, 5.85, 14.71], [1.95, 5.85, 16.66], [0.0, 5.85, 16.66], [1.95, 3.9, 16.66], [0.0, 3.9, 18.61], [1.95, 5.85, 18.61], [1.93, 5.87, 20.51], [-0.0, 5.86, 20.54], [1.95, 3.9, 20.55], [0.0, 3.89, 22.48], [1.89, 5.86, 22.48], [1.84, 5.81, 24.34], [-0.03, 5.85, 24.34], [1.96, 3.95, 24.3], [0.0, 7.81, 7.12], [-1.95, 1.95, 6.91], [-1.95, 1.95, 8.81], [-0.0, 9.75, 8.86], [1.95, 7.8, 8.86], [0.0, 7.8, 10.86], [-1.95, 1.95, 10.82], [-1.95, 1.95, 12.76], [-3.9, 1.95, 12.76], [1.95, 7.8, 12.76], [0.0, 7.8, 14.71], [-1.95, 1.95, 14.71], [-1.95, 1.95, 16.66], [-3.9, 1.95, 16.66], [1.95, 7.8, 16.66], [0.0, 7.8, 18.61], [-1.95, 1.95, 18.61], [-1.96, 1.97, 20.51], [0.02, 9.74, 20.51], [1.97, 7.81, 20.59], [0.03, 7.83, 22.52], [-2.06, 2.06, 22.62], [-1.72, 1.76, 24.47], [0.01, 9.29, 24.84], [2.13, 7.76, 24.34], [1.48, 5.12, 37.89], [-5.68, 7.07, 37.06], [0.83, 3.81, 35.37], [-6.33, 5.76, 34.52], [1.47, 5.11, 32.84], [-5.68, 7.07, 31.99], [0.81, 3.81, 30.28], [-6.32, 5.77, 29.47], [0.18, 2.5, 27.72], [-5.67, 6.98, 27.02], [2.78, 7.72, 37.89], [-4.38, 9.67, 37.06], [2.13, 6.41, 35.37], [-5.03, 8.37, 34.52], [2.77, 7.72, 32.84], [-4.38, 9.67, 31.99], [2.12, 6.42, 30.28], [-5.03, 8.36, 29.44], [1.48, 5.1, 27.71], [-4.41, 9.67, 27.06], [0.18, 2.52, 37.89], [-6.98, 4.47, 37.06], [-0.47, 1.21, 35.37], [-3.73, 10.97, 34.52], [0.17, 2.51, 32.84], [-6.98, 4.47, 31.99], [-0.49, 1.22, 30.28], [-3.74, 10.96, 29.46], [2.76, 7.71, 27.7], [-6.95, 4.45, 27.11], [-3.73, 7.72, 37.89], [-3.07, 5.77, 37.06], [-4.38, 6.41, 35.37], [-3.73, 4.46, 34.52], [-3.73, 7.72, 32.84], [-3.08, 5.77, 31.99], [-4.37, 6.41, 30.28], [-3.76, 4.49, 29.52], [-4.99, 5.07, 27.76], [-3.0, 5.81, 26.94], [-2.42, 10.32, 37.89], [-1.77, 8.37, 37.06], [-3.08, 9.02, 35.37], [-2.43, 7.07, 34.52], [-2.43, 10.32, 32.84], [-1.78, 8.37, 31.99], [-3.07, 9.01, 30.28], [-2.4, 7.06, 29.43], [-3.73, 7.72, 27.67], [-1.82, 8.39, 26.98], [-5.03, 5.12, 37.89], [-4.38, 3.17, 37.06], [-5.68, 3.81, 35.37], [-1.13, 9.67, 34.52], [-5.03, 5.11, 32.84], [-4.38, 3.16, 31.99], [-5.67, 3.81, 30.31], [-1.17, 9.69, 29.53], [-2.41, 10.33, 27.77], [-4.34, 3.17, 27.06], [-1.12, 6.42, 37.89], [-0.47, 4.47, 37.06], [-1.77, 5.11, 35.37], [-1.13, 3.16, 34.52], [-1.13, 6.42, 32.84], [-0.48, 4.47, 31.99], [-1.79, 5.09, 30.27], [-1.1, 3.13, 29.49], [-2.35, 3.9, 26.7], [-0.44, 4.48, 27.03], [0.18, 9.02, 37.89], [0.83, 7.07, 37.06], [-0.47, 7.72, 35.37], [0.17, 5.76, 34.52], [0.17, 9.02, 32.84], [0.82, 7.07, 31.99], [-0.46, 7.74, 30.27], [0.16, 5.77, 29.44], [-1.09, 6.42, 27.73], [0.82, 7.05, 26.98], [-2.42, 3.82, 37.89], [-1.77, 1.87, 37.06], [-3.08, 2.51, 35.37], [1.47, 8.37, 34.52], [-2.43, 3.81, 32.84], [-1.78, 1.86, 31.99], [-3.08, 2.51, 30.25], [1.51, 8.36, 29.49], [0.08, 8.99, 26.69], [-1.74, 1.82, 26.78]], "relaxed_positions_A": [[-3.9, 3.9, 7.12], [-1.95, 5.85, 6.91], [-1.95, 5.85, 8.81], [-3.9, 5.85, 8.86], [-1.95, 3.9, 8.86], [-3.9, 3.9, 10.86], [-1.95, 5.85, 10.82], [-1.95, 5.85, 12.76], [-3.9, 5.85, 12.76], [-1.95, 3.9, 12.76], [-3.9, 3.9, 14.71], [-1.95, 5.85, 14.71], [-1.95, 5.85, 16.66], [-3.9, 5.85, 16.66], [-1.95, 3.9, 16.66], [-3.9, 3.9, 18.61], [-1.95, 5.85, 18.61], [-1.94, 5.85, 20.52], [-3.91, 5.85, 20.57], [-1.95, 3.89, 20.5], [-3.9, 3.92, 22.53], [-1.94, 5.62, 22.51], [-1.97, 5.98, 24.31], [-3.94, 5.88, 24.28], [-2.22, 3.87, 24.86], [-3.9, 7.81, 7.12], [-1.95, 9.75, 6.91], [-1.95, 9.76, 8.81], [-3.9, 9.75, 8.86], [-1.95, 7.8, 8.86], [-3.9, 7.8, 10.86], [-1.95, 9.75, 10.82], [-1.95, 9.76, 12.76], [-3.9, 9.76, 12.76], [-1.95, 7.8, 12.76], [-3.9, 7.8, 14.71], [-1.95, 9.76, 14.71], [-1.95, 9.76, 16.66], [-3.9, 9.76, 16.66], [-1.95, 7.8, 16.66], [-3.9, 7.8, 18.61], [-1.95, 9.76, 18.61], [-1.93, 9.76, 20.52], [-3.88, 9.75, 20.62], [-1.95, 7.78, 20.62], [-3.94, 7.81, 22.47], [-1.73, 9.8, 22.51], [-2.07, 9.8, 24.32], [-3.85, 9.73, 24.19], [-2.0, 7.75, 24.16], [-7.8, 3.9, 7.12], [-5.86, 5.85, 6.91], [-5.85, 5.85, 8.81], [-0.0, 1.95, 8.86], [-5.85, 3.9, 8.86], [-7.8, 3.9, 10.86], [-5.85, 5.85, 10.82], [-5.85, 5.85, 12.76], [0.0, 1.95, 12.76], [-5.85, 3.9, 12.76], [0.0, 0.0, 14.71], [-5.85, 5.85, 14.71], [-5.85, 5.85, 16.66], [0.0, 1.95, 16.66], [-5.85, 3.9, 16.66], [0.0, 0.0, 18.61], [-5.85, 5.85, 18.61], [-5.85, 5.85, 20.53], [-0.01, 1.95, 20.59], [-5.85, 3.9, 20.55], [-7.77, 3.91, 22.48], [-5.9, 5.83, 22.51], [-5.76, 5.88, 24.37], [0.04, 2.05, 24.42], [-5.77, 3.86, 24.39], [0.0, 3.9, 7.12], [1.95, 5.85, 6.91], [1.95, 5.85, 8.81], [-0.0, 5.85, 8.86], [-5.85, 7.8, 8.86], [0.0, 3.9, 10.86], [1.95, 5.85, 10.82], [1.95, 5.85, 12.76], [0.0, 5.85, 12.76], [1.95, 3.9, 12.76], [0.0, 3.9, 14.71], [1.95, 5.85, 14.71], [1.95, 5.85, 16.66], [0.0, 5.85, 16.66], [1.95, 3.9, 16.66], [0.0, 3.9, 18.61], [1.95, 5.85, 18.61], [1.94, 5.86, 20.52], [-0.0, 5.86, 20.54], [1.95, 3.9, 20.56], [0.01, 3.88, 22.51], [1.89, 5.87, 22.49], [1.89, 5.79, 24.32], [-0.03, 5.85, 24.36], [1.97, 3.94, 24.31], [0.0, 7.81, 7.12], [-1.95, 1.95, 6.91], [-1.95, 1.95, 8.81], [-0.0, 9.75, 8.86], [1.95, 7.8, 8.86], [0.0, 7.8, 10.86], [-1.95, 1.95, 10.82], [-1.95, 1.95, 12.76], [-3.9, 1.95, 12.76], [1.95, 7.8, 12.76], [0.0, 7.8, 14.71], [-1.95, 1.95, 14.71], [-1.95, 1.95, 16.66], [-3.9, 1.95, 16.66], [1.95, 7.8, 16.66], [0.0, 7.8, 18.61], [-1.95, 1.95, 18.61], [-1.96, 1.97, 20.53], [0.01, 9.73, 20.51], [1.97, 7.82, 20.59], [0.05, 7.84, 22.54], [-2.05, 2.06, 22.63], [-1.72, 1.77, 24.51], [-0.0, 9.32, 24.86], [2.13, 7.77, 24.37], [1.45, 5.14, 37.89], [-5.71, 7.09, 37.06], [0.8, 3.83, 35.38], [-6.36, 5.78, 34.53], [1.44, 5.13, 32.84], [-5.71, 7.08, 31.99], [0.79, 3.82, 30.3], [-6.35, 5.78, 29.47], [0.17, 2.51, 27.74], [-5.69, 7.0, 27.09], [2.75, 7.74, 37.89], [-4.4, 9.69, 37.06], [2.1, 6.43, 35.38], [-5.06, 8.38, 34.53], [2.75, 7.73, 32.84], [-4.41, 9.69, 31.99], [2.1, 6.44, 30.3], [-5.06, 8.38, 29.45], [1.46, 5.13, 27.75], [-4.43, 9.69, 27.1], [0.15, 2.53, 37.89], [-7.01, 4.49, 37.06], [-0.5, 1.23, 35.38], [-3.76, 10.98, 34.53], [0.14, 2.53, 32.84], [-7.01, 4.48, 31.99], [-0.5, 1.23, 30.31], [-3.76, 10.98, 29.47], [2.75, 7.73, 27.74], [-6.95, 4.46, 27.14], [-3.75, 7.74, 37.89], [-3.1, 5.79, 37.06], [-4.4, 6.43, 35.38], [-3.76, 4.48, 34.53], [-3.76, 7.73, 32.84], [-3.11, 5.78, 31.99], [-4.4, 6.43, 30.31], [-3.81, 4.51, 29.55], [-5.01, 5.1, 27.8], [-3.03, 5.82, 26.97], [-2.45, 10.34, 37.89], [-1.8, 8.39, 37.06], [-3.1, 9.03, 35.38], [-2.46, 7.08, 34.53], [-2.46, 10.34, 32.84], [-1.81, 8.39, 31.99], [-3.11, 9.03, 30.31], [-2.42, 7.07, 29.43], [-3.75, 7.74, 27.7], [-1.85, 8.43, 26.99], [-5.06, 5.14, 37.89], [-4.4, 3.18, 37.06], [-5.71, 3.83, 35.38], [-1.16, 9.68, 34.53], [-5.06, 5.13, 32.84], [-4.41, 3.18, 31.99], [-5.71, 3.83, 30.33], [-1.21, 9.71, 29.55], [-2.43, 10.34, 27.82], [-4.32, 3.16, 27.14], [-1.15, 6.44, 37.89], [-0.5, 4.49, 37.06], [-1.8, 5.13, 35.38], [-1.16, 3.18, 34.53], [-1.16, 6.43, 32.84], [-0.51, 4.48, 31.99], [-1.82, 5.11, 30.28], [-1.12, 3.14, 29.49], [-2.36, 3.91, 26.76], [-0.46, 4.49, 27.08], [0.15, 9.04, 37.89], [0.8, 7.09, 37.06], [-0.5, 7.73, 35.38], [0.14, 5.78, 34.53], [0.14, 9.03, 32.84], [0.8, 7.08, 31.99], [-0.49, 7.76, 30.28], [0.12, 5.8, 29.45], [-1.12, 6.43, 27.74], [0.8, 7.06, 27.03], [-2.45, 3.83, 37.89], [-1.8, 1.88, 37.06], [-3.1, 2.53, 35.38], [1.44, 8.38, 34.53], [-2.46, 3.83, 32.84], [-1.81, 1.88, 31.99], [-3.11, 2.53, 30.26], [1.5, 8.38, 29.49], [0.07, 9.01, 26.73], [-1.74, 1.84, 26.78]], "largest_force_eV_per_A": 0.049}, "notes_on_the_results": {"warnings": ["The Fermi level has reached r²SCAN's own conduction band, whose carriers hold it back, so the barriers are less sure. The edges are read just behind the relaxed atoms."]}, "run_times": ["structure search with the learned potential PET-MAD and D3 (215 atoms): 426 s on 16 vCPUs (AMD EPYC).", "r²SCAN+rVV10 potentials and edges of a bulk crystal in our DFT code (5 atoms): 4 s on 16 vCPUs (AMD EPYC).", "HSE06 band edges of a bulk crystal in our DFT code (5 atoms): 5 s on 16 vCPUs (Intel Xeon).", "r²SCAN+rVV10 relaxation of a slab in our DFT code, 5 runs (90 to 215 atoms): 54 to 483 s each on 16 vCPUs (AMD EPYC, Intel Xeon).", "r²SCAN+rVV10 single point of a slab in our DFT code, 2 runs (215 atoms): 431 to 512 s each on 60 vCPUs (AMD EPYC, Intel Xeon).", "r²SCAN+rVV10 single point of a slab in our DFT code, 3 runs (90 to 125 atoms): 66 to 269 s each on 16 vCPUs (AMD EPYC, Intel Xeon)."]}